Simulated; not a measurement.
{"series": "Y at the grain boundaries of Mo (bcc)", "what_changes": "the boundary", "about": "These values are gathered from the members' own records, and the series may have further members that aren't given here. A pair of members is compared in the methods that have both. The methods disagree on it if two put it in opposite orders, each by more than any stated margin, and it's otherwise too close to tell if one is within that margin. Signs are counted likewise. A percentage is null where the mean size is within the margin. Agreement between methods doesn't show that they're right.", "quantities": [{"quantity": "segregation energy, in eV: the guest's lowest form at the boundary less its lowest in the bulk, so negative where it's bound", "methods_and_checks": ["r²SCAN relaxations, from a learned potential's search, with the other methods as single points on those structures, scaled to their own lattices. They're at 0 K, with one guest in a small periodic cell. In our tests on 14 cases in metals, twice the area moved the lowest segregation energy by 0.04 eV on average (6% of the mean size, and at most 0.20 eV), and the change in the work of separation by 0.05 eV on average (5% of the mean size, and at most 0.39 eV). Harder searches on other potentials found a form over 0.05 eV lower, in the bulk or at the boundary, in none of 40 random cases, and on the faces in 1 of 40. This sort missed its lab check, of segregation energies in metals. Differences between guests' enthalpies in one metal were off by 0.43 eV, or 139% of their measured size. The median of three of our higher-energy boundaries stood for a polycrystal. Ours is the lowest site's energy at 0 K, while a measurement is made hot, and averages over many sites."], "members": [{"member": "Σ3 (112)[1-10] symmetric tilt boundary", "r²SCAN": -0.21, "PBEsol": -0.15, "RPBE": -0.19}, {"member": "Σ3 (110) twist boundary", "r²SCAN": -0.1, "PBEsol": -0.04, "RPBE": -0.06}, {"member": "Σ5 (310)[001] symmetric tilt boundary", "r²SCAN": -1.09, "PBEsol": -1.02, "RPBE": -1.02}, {"member": "Σ13 (431)[-111] symmetric tilt boundary", "r²SCAN": -1.67, "PBEsol": -1.54, "RPBE": -1.55}, {"member": "Σ11 (332)[1-10] symmetric tilt boundary", "r²SCAN": -1.52, "PBEsol": -1.4, "RPBE": -1.42}, {"member": "Σ13 (510)[001] symmetric tilt boundary", "r²SCAN": -2.25, "PBEsol": -2.11, "RPBE": -2.13}, {"member": "Σ7 (321)[-111] symmetric tilt boundary", "r²SCAN": -1.86, "PBEsol": -1.72, "RPBE": -1.74}, {"member": "Σ3 (111)[1-10] symmetric tilt boundary", "r²SCAN": -1.33, "PBEsol": -1.17, "RPBE": -1.19}, {"member": "Σ17 (530)[001] symmetric tilt boundary", "r²SCAN": -1.41, "PBEsol": -1.26, "RPBE": -1.31}, {"member": "Σ9 (114)[1-10] symmetric tilt boundary", "r²SCAN": -2.62, "PBEsol": -2.44, "RPBE": -2.46}, {"member": "Σ19 (116)[1-10] symmetric tilt boundary", "r²SCAN": -2.74, "PBEsol": -2.64, "RPBE": -2.6}, {"member": "Σ5 (210)[001] symmetric tilt boundary", "r²SCAN": -1.54, "PBEsol": -1.38, "RPBE": -1.42}, {"member": "Σ9 (221)[1-10] symmetric tilt boundary", "r²SCAN": -2.62, "PBEsol": -2.38, "RPBE": -2.42}, {"member": "Σ5 (001) twist boundary", "r²SCAN": -1.25, "PBEsol": -1.08, "RPBE": -1.13}], "agreement": {"margin": 0.05, "all methods": {"on_each_member's_sign": {"agree": 13, "disagree": 0, "too_close_to_tell": 1}, "on_each_pair's_order": {"agree": 89, "disagree": 0, "too_close_to_tell": 2}}, "PBEsol against r²SCAN": {"on_each_member's_sign": {"agree": 13, "disagree": 0, "too_close_to_tell": 1}, "on_each_pair's_order": {"agree": 89, "disagree": 0, "too_close_to_tell": 2}, "mean_difference": 0.134, "mean_absolute_difference_as_percent_of_the_mean_size": 8.5, "mean_absolute_difference_in_changes_between_members_as_percent_of_their_mean_size": 6.2}, "RPBE against r²SCAN": {"on_each_member's_sign": {"agree": 14, "disagree": 0}, "on_each_pair's_order": {"agree": 89, "disagree": 0, "too_close_to_tell": 2}, "mean_difference": 0.112, "mean_absolute_difference_as_percent_of_the_mean_size": 7.1, "mean_absolute_difference_in_changes_between_members_as_percent_of_their_mean_size": 5.5}}}, {"quantity": "change in the ideal work of separation, in eV for each guest, when the boundary is parted into two free faces, with the guest in its lowest form on or just under either face", "methods_and_checks": ["r²SCAN relaxations, from a learned potential's search, with the other methods as single points on those structures, scaled to their own lattices. They're at 0 K, with one guest in a small periodic cell. In our tests on 14 cases in metals, twice the area moved the lowest segregation energy by 0.04 eV on average (6% of the mean size, and at most 0.20 eV), and the change in the work of separation by 0.05 eV on average (5% of the mean size, and at most 0.39 eV). Harder searches on other potentials found a form over 0.05 eV lower, in the bulk or at the boundary, in none of 40 random cases, and on the faces in 1 of 40. This sort passed its lab check, of the sign of a guest's effect on cohesion in metals. Most of those measurements are loose, and the size of the change is unchecked."], "members": [{"member": "Σ3 (112)[1-10] symmetric tilt boundary", "r²SCAN": -2.8, "PBEsol": -2.76, "RPBE": -2.56}, {"member": "Σ3 (110) twist boundary", "r²SCAN": -2.62, "PBEsol": -2.56, "RPBE": -2.44}, {"member": "Σ5 (310)[001] symmetric tilt boundary", "r²SCAN": -2.46, "PBEsol": -2.39, "RPBE": -2.23}, {"member": "Σ13 (431)[-111] symmetric tilt boundary", "r²SCAN": -1.54, "PBEsol": -1.53, "RPBE": -1.37}, {"member": "Σ11 (332)[1-10] symmetric tilt boundary", "r²SCAN": -1.98, "PBEsol": -1.98, "RPBE": -1.77}, {"member": "Σ13 (510)[001] symmetric tilt boundary", "r²SCAN": -1.47, "PBEsol": -1.43, "RPBE": -1.25}, {"member": "Σ7 (321)[-111] symmetric tilt boundary", "r²SCAN": -1.32, "PBEsol": -1.31, "RPBE": -1.14}, {"member": "Σ3 (111)[1-10] symmetric tilt boundary", "r²SCAN": -2.13, "PBEsol": -2.12, "RPBE": -1.97}, {"member": "Σ17 (530)[001] symmetric tilt boundary", "r²SCAN": -2.14, "PBEsol": -2.15, "RPBE": -1.96}, {"member": "Σ9 (114)[1-10] symmetric tilt boundary", "r²SCAN": -0.74, "PBEsol": -0.8, "RPBE": -0.61}, {"member": "Σ19 (116)[1-10] symmetric tilt boundary", "r²SCAN": -0.92, "PBEsol": -0.87, "RPBE": -0.74}, {"member": "Σ5 (210)[001] symmetric tilt boundary", "r²SCAN": -2.07, "PBEsol": -2.1, "RPBE": -1.9}, {"member": "Σ9 (221)[1-10] symmetric tilt boundary", "r²SCAN": -1.02, "PBEsol": -1.14, "RPBE": -0.91}, {"member": "Σ5 (001) twist boundary", "note": "The host's moves on the faces count from a stored cell, which moves by up to 0.5 Å with no guest.", "r²SCAN": -2.37, "PBEsol": -2.38, "RPBE": -2.18}], "agreement": {"margin": 0.05, "all methods": {"on_each_member's_sign": {"agree": 14, "disagree": 0}, "on_each_pair's_order": {"agree": 87, "disagree": 0, "too_close_to_tell": 4}}, "PBEsol against r²SCAN": {"on_each_member's_sign": {"agree": 14, "disagree": 0}, "on_each_pair's_order": {"agree": 87, "disagree": 0, "too_close_to_tell": 4}, "mean_difference": 0.00429, "mean_absolute_difference_as_percent_of_the_mean_size": 2.0, "mean_absolute_difference_in_changes_between_members_as_percent_of_their_mean_size": 7.2}, "RPBE against r²SCAN": {"on_each_member's_sign": {"agree": 14, "disagree": 0}, "on_each_pair's_order": {"agree": 89, "disagree": 0, "too_close_to_tell": 2}, "mean_difference": 0.182, "mean_absolute_difference_as_percent_of_the_mean_size": 10.0, "mean_absolute_difference_in_changes_between_members_as_percent_of_their_mean_size": 5.2}}}]}